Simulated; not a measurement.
{"series": "Ordered monolayers: R = benzyl; bare NiAl(110); 3.46 molecules per nm²", "what_changes": "the head", "about": "These values are gathered from the members' own records, and the series may have further members that aren't given here. A pair of members is compared in the methods that have both. The methods disagree on it if two put it in opposite orders, each by more than any stated margin, and it's otherwise too close to tell if one is within that margin. Signs are counted likewise. A percentage is null where the mean size is within the margin. Agreement between methods doesn't show that they're right.", "quantities": [{"quantity": "the energy of the equation, per molecule, in eV", "methods_and_checks": ["Plane-wave PAW DFT in VASP 6.6.1, at 0 K with no vibrations. rev-vdW-DF2 relaxed the structures, and r²SCAN+rVV10, optB88-vdW and BEEF-vdW are single points on those. These calculations missed our marks against measured monolayers, as their changes of work function are off by 69 to 87%, mostly too negative, and their energies are unchecked. A second, harder search of 55 random layers found a packing over 0.1 eV lower for 3 of them, by up to 0.3 eV (16%). It moved their changes of work function, which depend strongly on the packing, by about 0.14 eV (12%) on average, and by up to 1.6 eV."], "members": [{"member": "R–COOH → RCOO* + ½ H₂", "rev-vdW-DF2": -1.95, "r²SCAN+rVV10": -1.97, "optB88-vdW": -2.25, "BEEF-vdW": -1.67}, {"member": "R–PO(OH)₂ → RPO₃H* + ½ H₂", "rev-vdW-DF2": -2.7, "r²SCAN+rVV10": -2.76, "optB88-vdW": -3.03, "BEEF-vdW": -2.35}, {"member": "R–SH → RS* + ½ H₂", "rev-vdW-DF2": -1.56, "r²SCAN+rVV10": -1.63, "optB88-vdW": -1.68, "BEEF-vdW": -1.22}], "agreement": {"margin": 0.1, "all methods": {"on_each_member's_sign": {"agree": 3, "disagree": 0}, "on_each_pair's_order": {"agree": 3, "disagree": 0}}, "r²SCAN+rVV10 against rev-vdW-DF2": {"on_each_member's_sign": {"agree": 3, "disagree": 0}, "on_each_pair's_order": {"agree": 3, "disagree": 0}, "mean_difference": -0.05, "mean_absolute_difference_as_percent_of_the_mean_size": 2.4, "mean_absolute_difference_in_changes_between_members_as_percent_of_their_mean_size": 4.4}, "optB88-vdW against rev-vdW-DF2": {"on_each_member's_sign": {"agree": 3, "disagree": 0}, "on_each_pair's_order": {"agree": 3, "disagree": 0}, "mean_difference": -0.25, "mean_absolute_difference_as_percent_of_the_mean_size": 12.1, "mean_absolute_difference_in_changes_between_members_as_percent_of_their_mean_size": 18.4}, "BEEF-vdW against rev-vdW-DF2": {"on_each_member's_sign": {"agree": 3, "disagree": 0}, "on_each_pair's_order": {"agree": 3, "disagree": 0}, "mean_difference": 0.323, "mean_absolute_difference_as_percent_of_the_mean_size": 15.6, "mean_absolute_difference_in_changes_between_members_as_percent_of_their_mean_size": 6.1}}}, {"quantity": "the change of work function, in eV", "methods_and_checks": ["Plane-wave PAW DFT in VASP 6.6.1, at 0 K with no vibrations. rev-vdW-DF2 relaxed the structures, and r²SCAN+rVV10, optB88-vdW and BEEF-vdW are single points on those. These calculations missed our marks against measured monolayers, as their changes of work function are off by 69 to 87%, mostly too negative, and their energies are unchecked. A second, harder search of 55 random layers found a packing over 0.1 eV lower for 3 of them, by up to 0.3 eV (16%). It moved their changes of work function, which depend strongly on the packing, by about 0.14 eV (12%) on average, and by up to 1.6 eV."], "members": [{"member": "R–COOH → RCOO* + ½ H₂", "rev-vdW-DF2": -1.42, "r²SCAN+rVV10": -1.54, "optB88-vdW": -1.41, "BEEF-vdW": -1.35}, {"member": "R–PO(OH)₂ → RPO₃H* + ½ H₂", "rev-vdW-DF2": -1.45, "r²SCAN+rVV10": -1.55, "optB88-vdW": -1.45, "BEEF-vdW": -1.4}, {"member": "R–SH → RS* + ½ H₂", "rev-vdW-DF2": -1.01, "r²SCAN+rVV10": -1.11, "optB88-vdW": -0.98, "BEEF-vdW": -0.92}], "agreement": {"margin": 0.3, "all methods": {"on_each_member's_sign": {"agree": 3, "disagree": 0}, "on_each_pair's_order": {"agree": 2, "disagree": 0, "too_close_to_tell": 1}}, "r²SCAN+rVV10 against rev-vdW-DF2": {"on_each_member's_sign": {"agree": 3, "disagree": 0}, "on_each_pair's_order": {"agree": 2, "disagree": 0, "too_close_to_tell": 1}, "mean_difference": -0.107, "mean_absolute_difference_as_percent_of_the_mean_size": 8.2, "mean_absolute_difference_in_changes_between_members_as_percent_of_their_mean_size": null}, "optB88-vdW against rev-vdW-DF2": {"on_each_member's_sign": {"agree": 3, "disagree": 0}, "on_each_pair's_order": {"agree": 2, "disagree": 0, "too_close_to_tell": 1}, "mean_difference": 0.0133, "mean_absolute_difference_as_percent_of_the_mean_size": 1.0, "mean_absolute_difference_in_changes_between_members_as_percent_of_their_mean_size": null}, "BEEF-vdW against rev-vdW-DF2": {"on_each_member's_sign": {"agree": 3, "disagree": 0}, "on_each_pair's_order": {"agree": 2, "disagree": 0, "too_close_to_tell": 1}, "mean_difference": 0.07, "mean_absolute_difference_as_percent_of_the_mean_size": 5.4, "mean_absolute_difference_in_changes_between_members_as_percent_of_their_mean_size": null}}}]}